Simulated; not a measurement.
{"material": "P4/mmm FePt(001) on I4₁/a CaMoO₄(001)", "family": "metals on semiconductors and insulators", "design": {"substrate": "CaMoO4", "film": "FePt", "fit": 1}, "method": "One abrupt interface between two stoichiometric slabs in vacuum, at 0 K, with the film strained to the substrate. Indices are on the axes of each space group's standard setting. Each crystal was relaxed beforehand in r²SCAN+rVV10 in VASP. The learned potential PET-MAD ranked its faces and endings, and with D3 chose the arrangement, and but for magnetic metals and some other magnets set the film's thinning and inner displacements and each slab's far face, which DFT holds as they are. r²SCAN+rVV10 in our DFT code (PAW, 480 eV, dipole correction) relaxed up to 6 Å on each side of the interface, and the same atoms of each slab alone, for up to three pairs of endings. The values are those of the pair with the highest work of separation less the cost of its two cuts, which is the potential's less what the bare slabs gain in DFT. Band edges are those of the unstrained bulk crystals in HSE06, plus any spin–orbit shift from r²SCAN in VASP, lined up by the atoms' potentials in each slab's middle, and followed to the interface along any field there.", "check_against_measurements": {"summary": "The barriers were compared with published measurements on 249 pairs, whatever face was measured and with a pair's two barriers related by its measured gap, and were 0.45 eV off for electrons and 0.53 for holes (root mean square), with the largest misses on wide gaps. Their differences between two substrates under one metal beat predicting none, though for electrons only narrowly without the gaps of over 5 eV, but those between two metals on one substrate didn't: they were 0.44 eV off against 0.38, though 70% of those measured at 0.2 eV or more had the right sign. The works were compared with those of 62 pairs, mostly from liquid drops on ceramics or glass and then raised by 28% (the median by which the solid metals' calculated surface energies exceed their liquids' measured surface tensions), and were 0.76 J/m² too high on average, most of all on nitrides, SiC and diamond, and their differences were worse than predicting none (1.04 against 0.54 J/m²). The dipole is unchecked. Where two metals' barriers were calculated to differ by 0.65 eV or more, the measured difference was typically a third of that, so a ranking of metals is the calculation's, and may not hold in real contacts. The 25 electron barriers that were calculated at 0.6 eV or less, with 1.5 eV or more for holes, were 0.5 eV too low on average. About a fifth of the library was added after this comparison: most of its magnets, ordered alloys and semimetals, every crystal of over 24 atoms, and those with Pr, Nd or a noble gas. Eleven electron barriers with those metals, seven of them Cr's, were then 0.77 eV off, or 0.43 without Cr on BN, which was 2.2 eV too low. Three more were stopped unfinished.", "properties": {"electron barrier": {"bar": "missed, with an error in a change of substrate of 0.63 eV, against a bar of 0.40 and 1.31 for predicting no change", "least_change_taken_as_resolved": "0.65 eV"}, "hole barrier": {"bar": "missed, with an error in a change of substrate of 0.80 eV, against a bar of 0.40 and 1.71 for predicting no change", "least_change_taken_as_resolved": "0.8 eV"}}, "failed": {"a barrier's change between two metals on one substrate": "an error of 0.44 eV, against a bar of 0.40 and 0.38 for predicting no change", "work of separation": "an error in a change of 1.04 J/m², against a bar of 0.45 and 0.54 for predicting no change"}}, "known_limit": "Against measurements of liquid metals on crystals with a gap, this method's works of separation did worse than predicting no change. They are those of ideal, clean faces, and can be many times the measured ones, above all on diamond, SiC and nitrides. Our DFT code often warns that a k-mesh, which is shifted off Γ, lacks the crystal's symmetry. For 107 bulk crystals with that warning, the HSE06 gaps were within 0.1 eV of VASP's. Its effect on the slabs is untested.", "warnings": ["Nothing tests how far the two crystals would react in time, or whether this interface could be grown. Other faces, endings or oxygen contents can give very different values."], "substrate": {"formula": "CaMoO4", "space_group": "I4_1/a", "lattice_lengths_A": [5.209, 5.209, 11.305], "face": "(001)", "cells_in_the_ending": 1, "outer_planes_before_relaxing": "O₂, CaMo at 1.0 Å, O₂ at 1.9 Å, O₂ at 2.8 Å", "on_the_relaxed_bare_face": "each element's outermost atom lies at a depth of 0.0 Å for O, 1.0 Å for Mo and 1.0 Å for Ca", "hse06_gap_eV": 4.82, "r2scan_rvv10_gap_without_spin_orbit_coupling_eV": 3.75, "spin_orbit_coupling_included": true, "bare_ionisation_energy_eV": 8.53, "bare_electron_affinity_eV": 3.71}, "film": {"formula": "FePt", "space_group": "P4/mmm", "lattice_lengths_A": [2.727, 2.727, 3.709], "face": "(001)", "cells_in_the_ending": 1, "outer_planes_before_relaxing": "Fe, Pt at 1.9 Å", "on_the_relaxed_bare_face": "each element's outermost atom lies at a depth of 0.0 Å for Fe and 1.9 Å for Pt", "note": "The lattice lengths are the unstrained crystal's, and the bare levels the strained film's.", "bare_work_function_eV": 4.73}, "fit": "4 cells of FePt(001) on 1 of CaMoO₄(001), with [010] along [100], in 27.1 Å² and 74 atoms; the film is strained by −4.5% and −4.5% in the plane and +5.0% along its normal", "values": {"electron_barrier_eV": 0.73, "hole_barrier_eV": 4.09, "work_of_separation_J_per_m2": 1.46, "shortest_distance_across_A": 1.98, "interface_dipole_eV": 0.29}, "standard_errors": {}, "definitions": {"electron_barrier_eV": "The substrate's conduction edge less the Fermi level.", "hole_barrier_eV": "The Fermi level less the substrate's valence edge.", "work_of_separation_J_per_m2": "The energy to part the interface into two relaxed slabs, with the film still strained.", "shortest_distance_across_A": "The shortest distance between an atom of the substrate and one of the film.", "interface_dipole_eV": "How far joining raises the film's levels against the substrate's, from where a common vacuum level puts them."}, "search": ["the learned potential PET-MAD, with D3's dispersion, relaxed 32 placings of 2 pairs of endings, and has a work of separation of 2.62 J/m² for this one", "CaMoO₄ ends, before relaxing and in one cell of its face, in O₂, CaMo at 1.0 Å, O₂ at 1.9 Å, O₂ at 2.8 Å", "FePt ends, before relaxing and in one cell of its face, in Fe, Pt at 1.9 Å", "the potential has no spin, and was given Cr in place of Fe", "in the search, ferromagnetic FePt kept its bulk's structure throughout"], "other_endings": [], "bonding": "shortest distance across 1.98 Å (Fe–O, the film's atom first); contacts within 1.17 times their covalent radii and 0.7 Å of both atoms' shortest: Fe–O 14.7 per nm² at 1.98–2.03 Å, Fe–Mo 7.4 per nm² at 2.66–2.67 Å", "structure": {"cell_A": [[5.209, 0.0, 0.0], [0.0, 5.209, 0.0], [0.0, 0.0, 48.0]], "symbols": "O O Ca Mo O O O O Ca Mo O O O O Ca Mo O O O O Ca Mo O O O O Ca Mo O O O O Ca Mo O O O O Ca Mo O O Pt Fe Pt Fe Pt Fe Pt Fe Pt Fe Pt Fe Pt Fe Pt Fe Pt Fe Pt Fe Pt Fe Pt Fe Pt Fe Pt Fe Pt Fe Pt Fe", "substrate_atoms": 42, "positions_from_the_learned_potential_A": [[0.88, 4.06, 6.91], [4.33, 1.16, 6.91], [2.6, 2.6, 7.94], [5.21, 0.0, 7.89], [3.92, 4.32, 8.79], [1.28, 0.89, 8.79], [1.26, 3.45, 9.73], [3.96, 1.76, 9.73], [2.6, 0.0, 10.66], [5.21, 2.6, 10.67], [4.41, 3.85, 11.64], [0.8, 1.36, 11.64], [3.4, 1.34, 12.55], [1.81, 3.87, 12.55], [0.0, 0.0, 13.52], [2.6, 2.6, 13.52], [1.34, 1.81, 14.49], [3.87, 3.4, 14.49], [3.87, 0.8, 15.38], [1.34, 4.41, 15.38], [0.0, 2.6, 16.34], [2.6, 0.0, 16.34], [1.81, 1.26, 17.31], [3.4, 3.95, 17.31], [0.8, 3.95, 18.2], [4.41, 1.26, 18.2], [2.6, 2.6, 19.17], [0.0, 0.0, 19.17], [3.95, 4.41, 20.14], [1.26, 0.8, 20.14], [1.3, 3.43, 21.05], [3.9, 1.78, 21.07], [2.6, 5.21, 22.01], [0.0, 2.61, 21.93], [4.42, 3.85, 22.92], [0.8, 1.37, 22.92], [3.37, 1.33, 24.25], [1.86, 3.9, 24.22], [0.01, 0.01, 24.6], [2.61, 2.62, 25.24], [1.24, 1.4, 26.0], [3.94, 3.9, 26.01], [2.6, 3.95, 41.09], [1.3, 0.04, 39.14], [2.6, 3.95, 37.19], [1.3, 0.04, 35.25], [2.6, 3.95, 33.3], [1.3, 0.04, 31.36], [2.6, 3.95, 29.41], [1.3, 0.04, 27.46], [5.21, 3.95, 41.09], [3.91, 0.04, 39.14], [5.21, 3.95, 37.19], [3.91, 0.04, 35.25], [5.21, 3.95, 33.3], [3.91, 0.04, 31.36], [5.21, 3.95, 29.41], [3.91, 0.04, 27.46], [2.6, 1.34, 41.09], [1.3, 2.64, 39.14], [2.6, 1.34, 37.19], [1.3, 2.64, 35.25], [2.6, 1.34, 33.3], [1.3, 2.64, 31.36], [2.6, 1.34, 29.41], [1.3, 2.64, 27.46], [5.21, 1.34, 41.09], [3.91, 2.64, 39.14], [5.21, 1.34, 37.19], [3.91, 2.64, 35.25], [5.21, 1.34, 33.3], [3.91, 2.64, 31.36], [5.21, 1.34, 29.41], [3.91, 2.64, 27.46]], "relaxed_positions_A": [[0.88, 4.06, 6.91], [4.33, 1.16, 6.91], [2.6, 2.6, 7.94], [5.21, 0.0, 7.89], [3.92, 4.32, 8.79], [1.28, 0.89, 8.79], [1.26, 3.45, 9.73], [3.96, 1.76, 9.73], [2.6, 0.0, 10.66], [5.21, 2.6, 10.67], [4.41, 3.85, 11.64], [0.8, 1.36, 11.64], [3.4, 1.34, 12.55], [1.81, 3.87, 12.55], [0.0, 0.0, 13.52], [2.6, 2.6, 13.52], [1.34, 1.81, 14.49], [3.87, 3.4, 14.49], [3.87, 0.8, 15.38], [1.34, 4.41, 15.38], [0.0, 2.6, 16.34], [2.6, 0.0, 16.34], [1.81, 1.26, 17.31], [3.4, 3.95, 17.31], [0.8, 3.95, 18.2], [4.41, 1.26, 18.2], [2.6, 2.6, 19.17], [0.0, 0.0, 19.17], [3.95, 4.41, 20.14], [1.26, 0.8, 20.14], [1.29, 3.43, 21.02], [3.92, 1.78, 21.02], [2.6, 5.21, 22.06], [0.0, 2.61, 21.93], [4.41, 3.86, 22.89], [0.81, 1.36, 22.89], [3.41, 1.34, 24.1], [1.81, 3.88, 24.08], [0.0, 0.0, 24.58], [2.6, 2.61, 25.1], [1.32, 1.38, 25.89], [3.87, 3.86, 25.89], [2.6, 3.93, 41.01], [1.3, 0.02, 39.06], [2.6, 3.93, 37.11], [1.3, 0.02, 35.17], [2.6, 3.93, 33.22], [1.3, 0.02, 31.27], [2.59, 3.93, 29.3], [1.25, 0.04, 27.41], [5.2, 3.93, 41.01], [3.9, 0.02, 39.06], [5.2, 3.93, 37.11], [3.9, 0.02, 35.17], [5.2, 3.93, 33.22], [3.89, 0.02, 31.27], [5.2, 3.93, 29.34], [3.94, 0.01, 27.4], [2.6, 1.32, 41.01], [1.3, 2.63, 39.06], [2.6, 1.32, 37.11], [1.3, 2.63, 35.17], [2.6, 1.32, 33.22], [1.3, 2.62, 31.27], [2.61, 1.32, 29.3], [1.26, 2.66, 27.4], [5.2, 1.32, 41.01], [3.9, 2.63, 39.06], [5.2, 1.32, 37.11], [3.9, 2.63, 35.17], [5.2, 1.32, 33.22], [3.89, 2.63, 31.27], [5.21, 1.32, 29.34], [3.93, 2.59, 27.4]], "largest_force_eV_per_A": 0.028}, "run_times": ["structure search with the learned potential PET-MAD and D3 (74 atoms): 128 s on 16 vCPUs (AMD EPYC).", "r²SCAN+rVV10 potentials and edges of a bulk crystal in our DFT code (12 atoms): 6 s on 16 vCPUs (AMD EPYC).", "HSE06 band edges of a bulk crystal in our DFT code (12 atoms): 10 s on 16 vCPUs (AMD EPYC).", "r²SCAN+rVV10 relaxation of a slab in our DFT code, 3 runs (32 to 74 atoms): 35 to 994 s each on 16 vCPUs (Intel Xeon).", "r²SCAN+rVV10 single point of a slab in our DFT code, 3 runs (32 to 74 atoms): 56 to 339 s each on 16 vCPUs (Intel Xeon)."]}